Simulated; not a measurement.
{"title": "Diffusion of Cl through RuO₂, as an interstitial", "series": ["Cl in conducting borides, oxides and phosphides, between the sites", "Light impurities in RuO₂, between the sites"], "method": "Plane-wave PAW DFT in VASP 6.6.1, in a neutral periodic cell of the ideal crystal, of fixed size, with no spin–orbit coupling. The supercells have no spin, though PBEsol tested the guest's main structures for a moment. The learned potentials PET-MAD-S 1.6 and PET-OMat-S 1.0 proposed structures and shaped the optimiser's steps, and give none of the values. r²SCAN relaxed them with quicker settings: a coarse 2×2×2 k-mesh, a smearing of 0.2 eV, a cutoff of 400 eV, and softer PAW datasets, some with fewer semicore shells. Those also gave the guest's force constants, by central differences with the host held still. Its final energies are single points at 500 eV, with the recommended or harder datasets, on a 5×5×5 mesh in the coarse mesh's density (Harris's energy), extrapolated from a smearing of 0.1 eV to none. For those each structure was given any symmetry that it had within 0.1 Å, and stretched to those datasets' lattice, which was relaxed at 800 eV. r²SCAN+rVV10, PBEsol and RPBE gave single points at those structures on the coarse mesh, stretched to each one's own lattice (for r²SCAN+rVV10 only to first order, by the pressure), and take r²SCAN's correction for the mesh and its force constants. Each relaxed its own gases and elements.", "search": "Between them the potentials found 68 forms and tried 240 paths. r²SCAN's runs on those that could matter numbered 84 for single points, 1 for relaxations and 12 for searches for saddles. Each new saddle that converged was followed down to its ends. Twenty random cases were searched again, harder and from another seed but with the same potentials. They gave no path that was over 0.02 eV (1%) lower. The guest may push out a host atom that stays near, but the crystal has no other defect. In a real film, grain boundaries are often much faster than the lattice.", "definitions": "A migration barrier is the highest saddle of the lowest path found on which the guest can travel without end in those directions, over its lowest form. Directions are on the conventional cell's three axes. The diffusivity is a lone interstitial's, from harmonic transition-state theory for each hop found, summed over the crystal's network of them. It counts only the guest's own vibrations, and leaves out the host's, tunnelling, recrossing, expansion, melting and changes of phase. The theory fails where a barrier is under a few kT, and an error of 0.1 eV is 0.75 decades at 400 °C. The activation energy and D₀ are those of the tangent to ln D against 1/kT. The permeability is the interstitials' steady flux times a film's thickness, with 1 bar of each named gas on one side and no guest on the other. It assumes a dilute solution, surfaces in equilibrium with the gases, and that no compound of the guest forms, so under a reactive gas it's only a coefficient, to be scaled down to the guest's real activity. A relaxation volume is the defect's swelling of the crystal at a fixed shape: the rise in the cell's pressure times its volume, over the bulk modulus for an even scaling of the perfect crystal. A free crystal's can differ much where the crystal is anisotropic or its atoms shift under pressure, and a small one even in sign. The strain energy is roughly what the even swelling would release, and hasn't been taken off.", "known_errors": "We found no sound measurement for this sort of guest and host, so these values are unchecked. In tests, a still finer mesh moved barriers by up to 0.04 eV (3%) in eight cases, harder datasets at 600 eV by up to 0.01 eV (1%) in six, and a self-consistent density by as much in five. The fine mesh's own correction can be 0.2 eV (about 10%), so the path that the coarse one chose may not be quite the lowest. The cell's size wasn't tested. Relaxation volumes come from the coarse mesh, and were up to 12% off for five interstitials, and probably about 20% for copper's vacancy, though one doubtful test gave 50%. A hop that seemed to lie well under the highest had only one single point, which can miss its top.", "doubts": ["In tests with spin in another program, r²SCAN gave this crystal moments, alone or around a vacancy, which are probably an error of that functional. These runs leave them out.", "Some of these results are doubtful; see the notes after them."], "host": {"name": "RuO₂", "structure": "rutile", "space_group": "P4_2/mnm (136)", "r²SCAN lattice constants, Å": [4.482, 4.482, 3.11], "r²SCAN bulk modulus, under a uniform stretch with no relaxation, GPa": 290, "supercell": "144 sites, about 13 Å or more from their images", "formation energy, eV per atom": {"r²SCAN": -1.17, "r²SCAN+rVV10": -1.22, "PBEsol": -1.11, "RPBE": -0.84}, "r²SCAN mean Bader charges, e": {"Ru": 1.82, "O": -0.91}}, "traps": "In r²SCAN, the O vacancy binds this guest by 6.41 eV. In r²SCAN, the Ru vacancy binds this guest by 3.23 eV. With vacancies in equilibrium, r²SCAN has at most about 10^-18 of the guests as interstitials at 400 °C. So a measured diffusivity would be that much lower, unless the guest moves faster with vacancies, which wasn't calculated. Such traps lower the effective diffusivity, but not the steady permeation by interstitials.", "values": {"migration barrier along [0 0 1], eV": {"static": {"r²SCAN": 0.99, "r²SCAN+rVV10": 0.87, "PBEsol": 0.61, "RPBE": 1.03}, "with zero-point energies": {"r²SCAN": 0.97, "r²SCAN+rVV10": 0.84, "PBEsol": 0.59, "RPBE": 1.01}}, "migration barrier in all three dimensions, eV": {"note": "In PBEsol this barrier is an estimate, as the highest hop there has no final energy. That hop keeps its height, with the quicker settings, relative to the nearest saddle in energy that has one.", "static": {"r²SCAN": 1.02, "r²SCAN+rVV10": 0.89, "PBEsol": 0.69, "RPBE": 1.07}, "with zero-point energies": {"r²SCAN": 1.0, "r²SCAN+rVV10": 0.88, "PBEsol": 0.69, "RPBE": 1.06}}, "agreement": "r²SCAN, r²SCAN+rVV10, PBEsol and RPBE put the lowest static barrier from 0.61 to 1.03 eV, a spread of 42% of r²SCAN's value. Only r²SCAN is at its own minimum and saddle, which may explain part of that.", "diffusivity in the fastest direction": {"direction, in r²SCAN at 400 °C": "along [0 0 1]", "log₁₀ D, with D in m²/s": {"100 °C": {"r²SCAN": -20.3, "r²SCAN+rVV10": -18.6, "PBEsol": -15.2, "RPBE": -20.9}, "400 °C": {"r²SCAN": -14.4, "r²SCAN+rVV10": -13.4, "PBEsol": -11.5, "RPBE": -14.7}, "800 °C": {"r²SCAN": -11.6, "r²SCAN+rVV10": -11.0, "PBEsol": -9.8, "RPBE": -11.8}}, "activation energy at 400 °C, eV": {"r²SCAN": 0.99, "r²SCAN+rVV10": 0.86, "PBEsol": 0.61, "RPBE": 1.03}, "log₁₀ D₀ at 400 °C, with D₀ in m²/s": {"r²SCAN": -7.0, "r²SCAN+rVV10": -7.0, "PBEsol": -7.0, "RPBE": -7.0}}, "diffusivity in the slowest direction": {"direction, in r²SCAN at 400 °C": "within the (0 0 1) plane", "log₁₀ D, with D in m²/s": {"100 °C": {"r²SCAN": -21.2, "r²SCAN+rVV10": -19.6, "PBEsol": -16.8, "RPBE": -21.9}, "400 °C": {"r²SCAN": -15.1, "r²SCAN+rVV10": -14.3, "PBEsol": -12.8, "RPBE": -15.6}, "800 °C": {"r²SCAN": -12.4, "r²SCAN+rVV10": -11.8, "PBEsol": -10.9, "RPBE": -12.6}}, "activation energy at 400 °C, eV": {"r²SCAN": 1.0, "r²SCAN+rVV10": 0.88, "PBEsol": 0.67, "RPBE": 1.05}, "log₁₀ D₀ at 400 °C, with D₀ in m²/s": {"r²SCAN": -7.7, "r²SCAN+rVV10": -7.7, "PBEsol": -7.7, "RPBE": -7.7}}, "log₁₀ of the permeability in the fastest direction, in atoms m⁻¹ s⁻¹": {"under Cl₂": {"100 °C": {"r²SCAN": -66.3, "r²SCAN+rVV10": -62.6, "PBEsol": -58.6, "RPBE": -68.7}, "400 °C": {"r²SCAN": -29.0, "r²SCAN+rVV10": -27.0, "PBEsol": -24.8, "RPBE": -30.4}, "800 °C": {"r²SCAN": -11.7, "r²SCAN+rVV10": -10.4, "PBEsol": -9.0, "RPBE": -12.5}}, "under HCl and H₂": {"100 °C": {"r²SCAN": -79.6, "r²SCAN+rVV10": -75.8, "PBEsol": -71.4, "RPBE": -81.1}, "400 °C": {"r²SCAN": -36.6, "r²SCAN+rVV10": -34.5, "PBEsol": -32.0, "RPBE": -37.4}, "800 °C": {"r²SCAN": -16.6, "r²SCAN+rVV10": -15.3, "PBEsol": -13.7, "RPBE": -17.1}}}}, "the lowest form, in r²SCAN": {"form": "The guest is on a site of O, 0.0 Å from its centre. Site with no atom of its own within 0.7 Å: O (2.5 Å from the guest). An atom of O (2.7 Å from the guest) lies off the sites, or shares one. An atom of O (2.7 Å from the guest) lies off the sites, or shares one.", "guest's nearest atoms' distances, Å": {"Ru": [2.2, 2.24, 2.24], "O": [2.71, 2.71, 2.81, 2.81, 2.85, 2.85, 2.86, 2.86]}, "guest's Bader charge, e": -0.39, "guest's Bader volume, Å³": 15.7, "quanta of the guest's vibrations, meV": [21, 49, 61], "relaxation volume, Å³": 16.8, "strain energy of the fixed cell, eV": 0.17, "atoms around the guest (x y z from it, Å)": "Ru -1.56 1.56 0.00; Ru 0.96 -0.88 -1.82; Ru 0.88 -0.96 1.82; O 1.47 -2.24 0.45; O 2.24 -1.47 -0.45; O -0.43 -2.28 -1.59; O 2.28 0.43 1.59; O 2.26 0.56 -1.64; O -0.56 -2.26 1.64; O -2.32 0.57 -1.57; O -0.57 2.32 1.57; O -0.58 2.32 -1.57; O -2.32 0.58 1.57; O -0.04 0.06 3.21; O -0.06 0.04 -3.21; O -2.72 -1.73 0.00; O 1.73 2.72 0.00; Ru -1.36 -3.12 0.01; Ru 3.12 1.36 -0.01"}, "the highest saddle for travel along [0 0 1], in r²SCAN": {"on a hop in which": "the guest moves 0.91 Å", "form": "The guest lies 1.24 Å from the nearest site, which is one of O. Site with no atom of its own within 0.7 Å: O (1.2 Å from the guest). An atom of O (2.0 Å from the guest) lies off the sites, or shares one.", "guest's nearest atoms' distances, Å": {"O": [2.02, 2.26, 2.29, 2.47, 2.5], "Ru": [2.27, 2.33, 2.45]}, "guest's Bader charge, e": -0.01, "guest's Bader volume, Å³": 12.5, "quanta of the guest's vibrations across the path, meV": [37, 44], "relaxation volume, Å³": 9.6, "strain energy of the fixed cell, eV": 0.06, "atoms around the guest (x y z from it, Å)": "O -1.39 1.44 -0.29; O 1.04 -1.99 -0.29; Ru 0.04 1.87 1.29; O 1.71 0.63 1.39; Ru -2.25 -0.50 -0.28; Ru 2.40 -0.40 -0.28; O -1.42 -1.50 1.35; O 1.54 0.51 -1.90; Ru 0.05 1.86 -1.86; O -1.33 -1.40 -1.86; O 0.92 2.71 -0.29; Ru 0.08 -2.76 1.30; O -0.82 0.90 2.84; Ru 0.09 -2.74 -1.85; O -3.09 0.37 1.31; O 0.96 -1.79 2.82"}, "the highest saddle for travel in all three dimensions, in r²SCAN": {"on a hop in which": "an atom of O moves 0.68 Å", "form": "The guest lies 1.01 Å from the nearest site, which is one of O. Site with no atom of its own within 0.7 Å: O (1.0 Å from the guest). An atom of O (2.0 Å from the guest) lies off the sites, or shares one.", "guest's nearest atoms' distances, Å": {"O": [2.05, 2.41, 2.45, 2.45, 2.53, 2.53], "Ru": [2.24, 2.34, 2.34]}, "guest's Bader charge, e": -0.07, "guest's Bader volume, Å³": 12.6, "quanta of the guest's vibrations, meV": [29, 44, 46], "relaxation volume, Å³": 9.7, "strain energy of the fixed cell, eV": 0.06, "atoms around the guest (x y z from it, Å)": "O 1.63 1.24 0.00; Ru -0.62 2.15 0.00; Ru 1.72 -0.25 -1.56; Ru 1.72 -0.25 1.56; O -2.05 -1.25 0.00; O 0.39 -1.80 -1.62; O 0.39 -1.80 1.62; O -1.55 1.20 -1.60; O -1.55 1.20 1.60; Ru -0.56 -2.61 0.00; O 2.59 -1.14 0.00; Ru -2.83 -0.28 -1.56; Ru -2.83 -0.28 1.56; O 0.79 0.64 3.11; O 0.79 0.64 -3.11; O 0.28 2.92 -1.58; O 0.28 2.92 1.58"}, "path": {"about": "These hops can be repeated without end, with any steps between forms that differ by under 0.35 Å, which are taken to have no barrier and aren't listed. Energies here are r²SCAN's with the quicker settings, which can be 0.1 eV or more off, over form A, which is the lowest. A form with no energy wasn't fully relaxed in DFT, and its shape may be a learned potential's. A is in none of these hops, so the barrier includes their forms' height over it, and reaching them from A may cost more.", "forms": {"A": {"energy, eV": 0.0, "form": "The guest is on a site of O, 0.0 Å from its centre. Site with no atom of its own within 0.7 Å: O (2.5 Å from the guest). An atom of O (2.7 Å from the guest) lies off the sites, or shares one. An atom of O (2.7 Å from the guest) lies off the sites, or shares one.", "guest's nearest atoms' distances, Å": {"Ru": [2.2, 2.24, 2.24], "O": [2.71, 2.71, 2.81, 2.81, 2.85, 2.85, 2.86, 2.86]}}, "B": {"energy, eV": null, "form": "The guest lies 1.64 Å from the nearest site, which is one of O.", "guest's nearest atoms' distances, Å": {"O": [2.22, 2.23, 2.29, 2.33, 2.73, 2.86, 2.87], "Ru": [2.28, 2.3, 2.58, 2.58]}}, "C": {"energy, eV": null, "form": "The guest lies 1.1 Å from the nearest site, which is one of O. Site with no atom of its own within 0.7 Å: O (1.1 Å from the guest). An atom of O (1.9 Å from the guest) lies off the sites, or shares one.", "guest's nearest atoms' distances, Å": {"O": [1.9, 2.3, 2.4, 2.4], "Ru": [2.33, 2.37, 2.38]}}}, "hops": [{"from": "B", "to": "C", "in which": "the guest moves 0.91 Å", "top, eV": 0.95}, {"from": "C", "to": "B", "in which": "the guest moves 0.91 Å", "top, eV": 0.95}]}, "notes_on_the_results": {"doubts": ["At a limiting saddle it's mostly the host's atoms that move, so its prefactor assumes a quantum of 20 meV for them.", "A hop for a further direction lies only a little under the highest by a single point, and its saddle wasn't converged, so that barrier might be higher."]}, "run_times": ["a perfect crystal, relaxed in r²SCAN in VASP, 3 runs (2 to 6 atoms): 171 to 613 s each on 32 vCPUs (AMD EPYC).", "a perfect crystal, relaxed in PBEsol in VASP, 2 runs (2 to 6 atoms): 61 to 317 s each on 32 vCPUs (AMD EPYC).", "a perfect crystal, relaxed in RPBE in VASP, 2 runs (2 to 6 atoms): 104 to 444 s each on 32 vCPUs (AMD EPYC).", "a perfect crystal, relaxed in r²SCAN+rVV10 in VASP, 2 runs (2 to 6 atoms): 169 to 562 s each on 32 vCPUs (AMD EPYC, Intel Xeon).", "a reference gas, relaxed in r²SCAN in VASP, with its vibrations, 4 runs (2 atoms): 197 to 478 s each on 16 vCPUs (AMD EPYC).", "a reference gas, relaxed in PBEsol in VASP, with its vibrations, 4 runs (2 atoms): 118 to 297 s each on 16 vCPUs (AMD EPYC).", "a reference gas, relaxed in RPBE in VASP, with its vibrations, 4 runs (2 atoms): 90 to 297 s each on 16 vCPUs (AMD EPYC).", "a reference gas, relaxed in r²SCAN+rVV10 in VASP, with its vibrations, 4 runs (2 atoms): 550 to 1,077 s each on 16 vCPUs (AMD EPYC).", "single points in r²SCAN and r²SCAN+rVV10 in VASP, with Bader charges by critic2, and r²SCAN's levels on the fine mesh, 8 runs (144 to 145 atoms): 7,766 to 25,800 s each on 32 vCPUs (AMD EPYC, Intel Xeon).", "a PBEsol single point in VASP, on the coarse mesh, 8 runs (144 to 145 atoms): 1,091 to 2,217 s each on 16 vCPUs (AMD EPYC, Intel Xeon).", "a RPBE single point in VASP, on the coarse mesh, 8 runs (144 to 145 atoms): 1,467 to 2,577 s each on 16 vCPUs (AMD EPYC, Intel Xeon).", "a search for forms and paths with the learned potential PET-MAD-S 1.6, which only proposes structures (145 atoms): 4,913 s on 8 vCPUs (AMD EPYC).", "a search for forms and paths with the learned potential PET-OMat-S 1.0, which only proposes structures (145 atoms): 3,137 s on 8 vCPUs (AMD EPYC).", "the choice of the next runs, with any further paths from the learned potential PET-MAD-S 1.6, 7 runs: 2 to 949 s each on 4 vCPUs (AMD EPYC).", "a r²SCAN single point in VASP, to screen a proposed structure, 84 runs (145 atoms): 680 to 3,202 s each on 16 vCPUs (AMD EPYC, Intel Xeon).", "a r²SCAN relaxation in VASP, with the guest's force constants (145 atoms): 5,787 s on 32 vCPUs (AMD EPYC).", "a r²SCAN search for a saddle in VASP, with the guest's force constants and a descent to its ends, 12 runs (145 atoms): 5,293 to 14,185 s each on 32 vCPUs (AMD EPYC).", "PBEsol single points in VASP, with and without spin, 2 runs (145 atoms): 2,708 to 3,260 s each on 16 vCPUs (AMD EPYC)."]}